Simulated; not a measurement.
{"formula": "VMnRu4Si2", "space_group": "R-3m", "property": "plasma frequency and Fermi velocity", "method": {"name": "r²SCAN", "program": "The DFT code and BoltzTraP2 26.3.1", "known_error": "In our tests on 28 metals, its plasma frequencies missed the measured ones by 13% in the median and were mostly too high, most of all in the magnets Fe and FeSn, at 1.7 and 2.6 times the measured."}, "notes": ["BoltzTraP2 interpolated the bands from 213 irreducible k-points. The sums over the Fermi surface are at 300 K, without spin–orbit coupling. The plasma frequency is Drude's, unscreened. All electrons are taken to have one mean free path λ, which isn't calculated. Correlations that make electrons heavier are left out.", "These are the figures of the magnetic order that is given, and can change much with that order.", "The remaining notes are on the crystal's structure and ground state.", "r²SCAN can give a metal moments that are too large, or that the real one lacks, and can choose the wrong order."], "values": {"plasma_frequency_eV": 2.86, "rms_fermi_velocity_1e5_m_per_s": 3.42, "resistivity_times_mean_free_path_1e-16_ohm_m2": 21.9, "lowest_plasma_frequency_eV": 2.51, "highest_plasma_frequency_eV": 3.02, "resistivity_times_mean_free_path_along_best_axis_1e-16_ohm_m2": 20.4, "resistivity_times_mean_free_path_along_worst_axis_1e-16_ohm_m2": 25.7, "spin_polarisation_of_current_percent": 80}, "structure": {"cell": {"a": 4.169, "c": 20.447}, "sites": [["V", "3a", 0, 0, 0], ["Mn", "3b", 0, 0, 0.5], ["Ru", "6c", 0, 0, 0.1222], ["Ru", "6c", 0, 0, 0.3729], ["Si", "6c", 0, 0, 0.2483]], "relaxed_in": "r²SCAN", "starting_structure": "a guess, made by putting other elements into another crystal's structure, and relaxing or resizing it with learned potentials"}, "ground_state": {"method": "r²SCAN", "program": "dft", "energy_above_hull_meV_per_atom": 0, "magnetic_order": "ferromagnetic"}, "notes_on_the_results": {"notes": ["The plasma frequency is 3.02 eV in the ab plane and 2.51 along c, with a root mean square of 2.86.", "The resistivity times λ is 20.4 × 10⁻¹⁶ Ω m² in the ab plane and 25.7 along c, with a harmonic mean of 21.9.", "The mean plasma frequency is 2.71 eV for the majority spin and 0.91 eV for the minority spin, which add in squares. In these sums the two spins have 0.29 and 0.05 states per eV and atom, with root-mean-square velocities of 3.52 and 2.79 × 10⁵ m/s. With one relaxation time, the current's spin polarisation is 80%, in favour of the majority spin."]}, "run_times": {"this_property": ["r²SCAN single point with band energies, 3 runs (8 atoms, 1,600 k-points, spin-polarised): from 15 s (bands at 213 k-points) to 23 s (bands at 320 k-points) on 16 vCPUs (AMD EPYC), summing to 55 s.", "BoltzTraP2, band interpolation and Boltzmann transport, 2 runs (8 atoms, 10 bands): 6 s (98 irreducible k-points) and 6 s (213 irreducible k-points) on 4 vCPUs (AMD EPYC).", "Together these used 15 vCPU-minutes."]}}